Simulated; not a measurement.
{"formula": "Ca2AgGe3", "space_group": "Fddd", "property": "Bader charges", "method": {"name": "r²SCAN, with Bader's analysis of the density", "program": "our DFT code", "known_error": "In our tests on over 100 crystals, our DFT code's and VASP's mean charges of an element differed by 0.01 e in the median, and by about 0.3 e at most, in perchlorates, where our DFT code's match a calculation with all the electrons."}, "notes": ["A Bader charge is not an oxidation state: in a salt it's usually smaller, and in an alloy it also counts how the atoms share the space.", "Our own script averages the atoms' charges, and gives any maximum of the density on a bond between two like atoms of a non-metal or metalloid to those atoms.", "Electrons between the atoms, as in an electride, count as an atom's unless the density has a maximum there."], "caution": "The crystal's structure or ground state is in some doubt; see the notes after the results.", "structure": {"origin_choice": 2, "cell": {"a": 8.55, "b": 14.81, "c": 17.221}, "sites": [["Ca", "16g", 0.125, 0.125, 0.002], ["Ca", "16g", 0.125, 0.125, 0.4995], ["Ag", "16f", 0.125, 0.2914, 0.125], ["Ge", "16f", 0.125, 0.4606, 0.125], ["Ge", "32h", 0.1196, 0.2933, 0.885]], "relaxed_in": "r²SCAN", "starting_structure": "a guess, made by putting other elements into another crystal's structure, and relaxing or resizing it with learned potentials"}, "values": {"mean_charges_e": {"Ca": 1.42, "Ag": -0.6, "Ge": -0.75}, "mean_basin_volumes_Å3": {"Ca": 14.7, "Ag": 25.6, "Ge": 27.1}}, "ground_state": {"method": "r²SCAN", "program": "our DFT code", "energy_above_hull_meV_per_atom": 2, "magnetic_order": "none"}, "notes_on_the_results": {"notes": ["The remaining notes are on the crystal's structure and ground state.", "Learned potentials relaxed some other structures of this formula and put them higher, and DFT didn't calculate them, so one may still be lower."]}, "run_times": {"this_property": ["Our DFT code, r²SCAN single point with Bader charges (24 atoms, 192 k-points): 53 s on 16 vCPUs (Intel Xeon)."]}}